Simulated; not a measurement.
{"material": "amorphous Si₈₅Y₁₀Ta₅ oxynitride with 21% N", "family": "silicate, aluminate and oxynitride glasses", "design": {"Al": 0, "Mg": 0, "Sr": 0, "La": 0, "Y": 10, "Sc": 0, "Ta": 5, "Ti": 0, "nitrogen": 21}, "nominal_atomic_percent": {"Si": 30.5, "Y": 3.59, "Ta": 1.79, "O": 50.66, "N": 13.47}, "method": "One small cell of this glass, which a learned potential quenched from the melt. r²SCAN in the DFT code relaxed the atoms without spin, in a cell whose volume the potential had set, and HSE06 was run on the result. A gap lies between a cell's highest filled and lowest empty levels at Γ, so tail and defect states count. The formation energy is from the elements' crystals and O₂ and N₂ molecules, with no correction. The quench is many orders of magnitude faster than any real melt's, and the glass has no hydrogen or pores, so a deposited film may be denser or lighter. This composition may crystallise, unmix or lose nitrogen when it is really melted.", "check_against_measurements": "None of these values has been checked against measurements.", "atoms_in_the_cell": {"N": 11, "O": 41, "Si": 24, "Ta": 2, "Y": 3}, "shows_crystalline_order": false, "formation_energy_ev_per_atom": -2.527, "r2scan_gap_ev": 3.259, "hse06_gap_ev": 4.311, "relaxation": {"converged": true, "steps": 10, "energy_change_ev": -0.249, "largest_force_left_ev_per_angstrom": 0.023}, "structure_from_the_learned_potential": {"cubic_cell_side_angstrom": 10.341, "positions_angstrom": {"N": [[5.989, 7.976, 10.049], [7.52, 1.556, 4.45], [10.172, 2.712, 5.144], [7.462, 9.024, 3.885], [4.82, 4.476, 5.965], [4.191, 10.318, 0.345], [9.409, 4.226, 0.113], [2.001, 7.853, 4.717], [4.028, 5.912, 3.82], [9.926, 0.043, 4.403], [5.405, 0.362, 3.136]], "O": [[10.072, 7.556, 3.702], [9.436, 1.496, 0.665], [8.94, 3.15, 2.622], [0.316, 9.693, 1.859], [6.637, 5.987, 4.21], [4.144, 8.907, 8.327], [1.927, 0.651, 4.544], [8.504, 7.254, 5.678], [8.404, 6.285, 1.964], [7.614, 5.958, 9.649], [9.824, 7.084, 10.237], [5.719, 3.479, 3.561], [5.788, 7.976, 2.354], [4.716, 1.886, 5.286], [1.376, 5.592, 3.257], [2.641, 0.736, 8.477], [7.091, 2.823, 0.764], [4.731, 8.502, 4.636], [3.761, 2.643, 9.75], [3.882, 5.314, 8.544], [0.86, 0.791, 6.814], [1.735, 7.898, 9.155], [10.181, 9.698, 9.687], [7.768, 8.134, 8.144], [2.884, 3.588, 4.248], [6.028, 6.369, 7.592], [1.673, 1.059, 0.435], [9.414, 4.177, 7.497], [3.012, 4.582, 1.611], [5.468, 5.577, 1.139], [8.39, 4.286, 4.985], [2.629, 2.796, 6.744], [3.786, 7.648, 0.584], [0.362, 5.562, 5.604], [8.257, 9.834, 6.311], [2.91, 9.662, 2.626], [3.692, 6.897, 6.403], [3.767, 1.949, 1.986], [0.716, 2.62, 8.706], [1.001, 5.223, 8.906], [10.184, 8.238, 7.561]], "Si": [[4.504, 8.849, 9.865], [8.679, 2.851, 4.18], [5.407, 4.953, 4.376], [5.794, 9.097, 3.536], [8.673, 8.353, 6.851], [9.762, 4.242, 5.919], [8.261, 10.311, 4.737], [4.599, 5.707, 7.188], [10.272, 4.059, 8.915], [8.664, 2.9, 1.011], [8.812, 5.873, 0.403], [0.838, 6.579, 4.412], [5.341, 7.136, 1.057], [0.229, 0.364, 0.571], [5.819, 1.809, 4.07], [1.727, 1.864, 7.72], [3.725, 3.159, 5.598], [2.816, 4.84, 3.176], [4.032, 0.382, 2.058], [0.541, 1.175, 5.237], [0.145, 8.164, 9.228], [3.136, 1.206, 10.036], [6.782, 7.086, 8.842], [3.659, 7.287, 4.79]], "Ta": [[1.221, 9.463, 3.52], [8.079, 7.148, 3.743]], "Y": [[2.582, 5.837, 10.094], [5.033, 3.448, 0.981], [2.341, 8.9, 7.309]]}}, "structure_relaxed_by_dft": {"cubic_cell_side_angstrom": 10.341, "positions_angstrom": {"N": [[5.969, 7.986, 10.067], [7.537, 1.553, 4.453], [10.155, 2.726, 5.14], [7.477, 8.988, 3.881], [4.856, 4.49, 5.991], [4.202, 0.006, 0.364], [9.394, 4.221, 0.094], [2.013, 7.846, 4.658], [4.036, 5.891, 3.814], [9.945, 0.013, 4.438], [5.427, 0.358, 3.152]], "O": [[10.045, 7.466, 3.696], [9.436, 1.488, 0.68], [8.957, 3.147, 2.621], [0.31, 9.685, 1.867], [6.61, 6.025, 4.22], [4.115, 8.871, 8.366], [1.901, 0.761, 4.374], [8.474, 7.277, 5.695], [8.356, 6.304, 1.938], [7.557, 5.941, 9.656], [9.792, 7.065, 10.206], [5.764, 3.482, 3.585], [5.705, 7.985, 2.36], [4.732, 1.884, 5.297], [1.384, 5.55, 3.265], [2.616, 0.689, 8.479], [7.088, 2.792, 0.797], [4.745, 8.495, 4.661], [3.687, 2.631, 9.738], [3.917, 5.332, 8.561], [0.961, 0.801, 6.734], [1.707, 7.886, 9.153], [10.183, 9.689, 9.689], [7.816, 8.147, 8.204], [2.913, 3.587, 4.28], [6.024, 6.458, 7.574], [1.675, 1.035, 0.459], [9.406, 4.181, 7.491], [3.012, 4.553, 1.606], [5.448, 5.566, 1.137], [8.4, 4.319, 4.956], [2.679, 2.812, 6.781], [3.76, 7.651, 0.599], [0.363, 5.57, 5.613], [8.213, 9.838, 6.312], [2.936, 9.695, 2.629], [3.68, 6.895, 6.397], [3.816, 1.991, 2.054], [0.707, 2.606, 8.666], [1.012, 5.205, 8.879], [10.189, 8.268, 7.539]], "Si": [[4.48, 8.854, 9.908], [8.684, 2.868, 4.172], [5.415, 4.944, 4.389], [5.793, 9.084, 3.535], [8.66, 8.375, 6.873], [9.752, 4.259, 5.921], [8.275, 10.3, 4.737], [4.62, 5.734, 7.206], [10.278, 4.059, 8.906], [8.656, 2.892, 1.012], [8.771, 5.867, 0.388], [0.856, 6.555, 4.405], [5.308, 7.114, 1.053], [0.221, 0.352, 0.57], [5.831, 1.811, 4.078], [1.76, 1.856, 7.716], [3.763, 3.171, 5.627], [2.826, 4.806, 3.169], [4.062, 0.436, 2.071], [0.546, 1.206, 5.195], [0.115, 8.157, 9.217], [3.114, 1.182, 10.022], [6.772, 7.116, 8.863], [3.67, 7.269, 4.776]], "Ta": [[1.255, 9.496, 3.487], [8.091, 7.119, 3.773]], "Y": [[2.576, 5.825, 10.097], [5.032, 3.437, 0.91], [2.353, 8.872, 7.333]]}}, "run_times": ["a learned potential's quench at 7 K/ps in LAMMPS, 4 melts to a run, 4 runs (396 to 401 atoms): 4,804 to 4,907 s each on 4 vCPUs (Intel Xeon).", "a learned potential's quench of 6 small cells in LAMMPS (81 atoms): 263 s on 4 vCPUs (Intel Xeon).", "r²SCAN relaxation, 6 runs (78 to 81 atoms): 33 to 50 s each on 16 vCPUs (AMD EPYC, Intel Xeon).", "r²SCAN single point, 6 runs (78 to 81 atoms): 6 to 13 s each on 16 vCPUs (AMD EPYC, Intel Xeon).", "HSE06 single point, 6 runs (78 to 81 atoms): 13 to 20 s each on 16 vCPUs (AMD EPYC, Intel Xeon)."]}